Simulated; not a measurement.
{"property": "local vibrational modes of a defect", "host": "zinc-blende ZnSe", "formula": "ZnSe", "defect": "Li on a site of Zn paired with a vacancy of Se", "symbol": "Li_Zn–v_Se", "charge": "-1", "space_group_of_the_host": "F-43m", "series": ["Local modes of Li on a site of Zn paired with another defect, in zinc-blende ZnSe", "Local modes of Li_Zn–v_Se in zinc-blende ZnSe, by charge", "Local modes of Li_Zn–v_Se(-1) across hosts"], "method": "Every value is calculated by DFT, and not measured, in the plane-wave PAW program VASP 6.6.1, and is in the meta-GGA r²SCAN unless it's under another method's name. The cell has 64 sites, on the lattice of r²SCAN in our DFT code, with a shifted 2×2×2 k-mesh, a cutoff of 500 eV and the PAW files Li_sv_GW, Se_GW and Zn_GW. Its charge has a uniform background, and its forces no correction for that. Each run began with a rough one in PBEsol, from neutral atoms, whose mismatch in charge can set off a BRMIX warning there. The form and spin that it starts from were the lowest at this charge in HSE06, in a search of many sites, shapes and spins in our DFT code, on an earlier build, in which this charge is stable for some Fermi levels. That leaves out states whose carrier spreads into the host's bands. Such a search misses a lower form in about 4% of cases. r²SCAN relaxed that start, and moved the light atom (Li#1) by ±0.02 Å along three axes. The other force constants began as the perfect supercell's in r²SCAN, with guessed springs for new bonds. Those that a local mode needs were then calculated, by further moves along it, until at least 95% of it lay along calculated moves. That analysis is by our own code. To compare methods, r²SCAN, the screened hybrid HSE06 and the GGAs PBEsol and RPBE were each set to relax the defect in a cell of 64 sites with one k-point, and to move it there along the highest of those modes, up to three (only the highest of a degenerate set), allowing for a small change in their shape. All keep that one lattice. Each method's own would change its values. There is no dispersion term, spin–orbit coupling, temperature or zero-point expansion of the lattice.", "lab_check": "For modes of heavier atoms, r²SCAN passed a check against 45 measured lines in semiconductors, with none in an oxide. It found no mode for one. Its harmonic values of the rest were 2.0% off on average and 9% at worst, and its changes between defects in one host were 8% off, with the right sign in 269 of the 270 that were over 3%. HSE06 was about 2% off, and PBEsol and RPBE 3 to 4% too low. Over both H and heavier atoms, 45 isotope shifts were 4.6% off. Most of the measured lines were read in abstracts, reviews and tables, and no mode in a gap of the host's bands was among them.", "known_error": "No larger cell was tried in this host. In silicon, a cell of this size with this k-mesh mostly gave wavenumbers up to 3% lower than one of 216 sites, and another structure for H beside Pt or Ag. Harder PAW files at 950 eV changed 115 defects' modes by 0.5% on average and 7% at most. Moving every atom changed three defects' by at most 0.2%. A mode near a band's edge can count as local in one cell and not in another, and one can be missed if it's weakly localised, above all in a gap, or if it lies mostly on a displaced neighbour. Under 1,000 cm⁻¹ HSE06's values, which come from its forces, are now and then rough. ", "definitions": "A local mode here lies outside the perfect crystal's phonon bands (over 1% above their top, or in a gap and 2.5% clear of them), and has at least 30% of its kinetic energy on the light atoms and their neighbours. The defect's other atoms may have modes of their own, which are given apart, and only where they were calculated and lie over 2% above the bands. The point group is that of the atoms within about 3 Å of the defect, to 0.05 Å. Modes that it makes degenerate are given as one, at their mean, since the cell's shape and its k-points can split them, and can lower the point group too. Wavenumbers are harmonic unless they're called anharmonic, and are for each element's commonest isotope. Whether a mode shows in infrared absorption or Raman scattering isn't calculated. A light atom's force constants and own wavenumbers are with every other atom held, along its three principal axes, and aren't lines of a spectrum. Its quartiles are those of the wavenumbers among which its kinetic energy along that axis is shared once all atoms move. Inside the host's bands these are rough, since they rest mostly on the perfect crystal's force constants, and are no sharp lines. A small v is a vacancy.", "notes": ["In the search r²SCAN preferred a somewhat different structure, so in r²SCAN this one may be metastable."], "structure_in_r²SCAN": {"shape": "One Li lies on a 4-fold site of Zn, with 3 Se at 2.47 to 2.48 Å. A 4-fold site of Se is empty, 2.37 Å from the Li.", "point_group": "C3v", "atoms_Å": {"Li#1": "0.000 0.000 0.000", "Se#2": "1.465 1.466 1.353", "Se#3": "-1.357 1.463 -1.467", "Se#4": "1.463 -1.356 -1.467"}, "largest_force_left_eV/Å": 0.01}, "electrons_in_r²SCAN": {"net_spin_μB": 0, "least_gap_within_one_spin_at_the_k_point_eV": 2.25, "energies_of_other_net_spins_above_it_unrelaxed_with_64_sites_and_one_k_point_eV": {"2 μB": 2.48}}, "top_of_the_host's_phonon_bands_in_r²SCAN": "248 cm⁻¹, from the force constants of a perfect cell of 216 sites. Those lack the long-range field of the longest longitudinal optical waves, which may lie higher, or in a gap. Without that field a gap among the optical bands can also close, and a mode in it then isn't listed.", "local_modes": [{"r²SCAN_wavenumber_cm⁻¹": 377, "degeneracy": 2, "split_in_this_cell_into_cm⁻¹": [377, 376], "lies": "52% above the host's phonon bands", "shares_of_its_kinetic_energy": {"Li#1": 0.94}, "isotopes_in_r²SCAN": [{"change": "⁶Li in place of ⁷Li at Li#1", "wavenumber_cm⁻¹": 405, "shift_cm⁻¹": 28.4}], "by_method_with_64_sites_and_one_k_point_cm⁻¹": {"r²SCAN": 387, "HSE06": 392, "PBEsol": 370, "RPBE": 370}, "methods'_range_as_%_of_their_mean": 5.7}], "light_atoms_in_r²SCAN": [{"atom": "Li#1", "neighbours_Å": {"Se#2": 2.475, "Se#4": 2.476, "Se#3": 2.476}, "principal_axes": [{"axis": "0.45 0.36 0.81", "force_constant_eV/Å²": 3.46, "own_wavenumber_cm⁻¹": 366, "quartiles_cm⁻¹": [380, 380, 380]}, {"axis": "0.68 -0.73 -0.05", "force_constant_eV/Å²": 3.45, "own_wavenumber_cm⁻¹": 366, "quartiles_cm⁻¹": [380, 380, 380]}, {"axis": "0.58 0.58 -0.58", "force_constant_eV/Å²": 1.1, "own_wavenumber_cm⁻¹": 207, "quartiles_cm⁻¹": [190, 220, 230]}]}], "bonds_by_method_with_64_sites_and_one_k_point_Å": {"mean from Li#1 to Se#2, Se#4 and Se#3": {"r²SCAN": 2.481, "HSE06": 2.45, "PBEsol": 2.488, "RPBE": 2.47}}, "host_crystal": {"primitive_cell_Å": ["2.8333 -2.8333 0.0000", "-2.8333 0.0000 -2.8333", "2.8333 2.8333 0.0000"], "supercell_matrices": {"64 sites": [[-2, 0, 2], [-2, 0, -2], [-2, -4, -2]]}}, "run_times": ["r²SCAN relaxation, force constants and local modes, in VASP, in the small cell, on a 2×2×2 k-mesh (63 atoms): 3,125 s on 32 vCPUs (Intel Xeon).", "r²SCAN relaxation and displacements, in VASP, in the small cell (63 atoms): 794 s on 16 vCPUs (Intel Xeon).", "HSE06 relaxation and displacements, in VASP, in the small cell (63 atoms): 3,435 s on 32 vCPUs (AMD EPYC).", "PBEsol relaxation and displacements, in VASP, in the small cell (63 atoms): 193 s on 16 vCPUs (AMD EPYC).", "RPBE relaxation and displacements, in VASP, in the small cell (63 atoms): 578 s on 16 vCPUs (Intel Xeon).", "r²SCAN single point at another spin, in VASP, in the small cell (63 atoms): 109 s on 32 vCPUs (Intel Xeon)."]}